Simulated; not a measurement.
{"material": "P6₃/mmc Mo₂GaC(0001) on P-4m2 AlGaAs₂(112) [zincblende (110)]", "family": "metals on semiconductors and insulators", "design": {"substrate": "AlGaAs2", "film": "Mo2GaC", "fit": 1}, "method": "One abrupt interface between two stoichiometric slabs in vacuum, at 0 K, with the film strained to the substrate. Indices are on the axes of each space group's standard setting. Each crystal was relaxed beforehand in r²SCAN+rVV10 in VASP. The learned potential PET-MAD ranked its faces and endings, and with D3 chose the arrangement, and but for magnetic metals and some other magnets set the film's thinning and inner displacements and each slab's far face, which DFT holds as they are. r²SCAN+rVV10 in our DFT code (PAW, 480 eV, dipole correction) relaxed up to 6 Å on each side of the interface, and the same atoms of each slab alone, for up to three pairs of endings. The values are those of the pair with the highest work of separation less the cost of its two cuts, which is the potential's less what the bare slabs gain in DFT. Band edges are those of the unstrained bulk crystals in HSE06, plus any spin–orbit shift from r²SCAN in VASP, lined up by the atoms' potentials in each slab's middle, and followed to the interface along any field there.", "check_against_measurements": {"summary": "The barriers were compared with published measurements on 249 pairs, whatever face was measured and with a pair's two barriers related by its measured gap, and were 0.45 eV off for electrons and 0.53 for holes (root mean square), with the largest misses on wide gaps. Their differences between two substrates under one metal beat predicting none, though for electrons only narrowly without the gaps of over 5 eV, but those between two metals on one substrate didn't: they were 0.44 eV off against 0.38, though 70% of those measured at 0.2 eV or more had the right sign. The works were compared with those of 62 pairs, mostly from liquid drops on ceramics or glass and then raised by 28% (the median by which the solid metals' calculated surface energies exceed their liquids' measured surface tensions), and were 0.76 J/m² too high on average, most of all on nitrides, SiC and diamond, and their differences were worse than predicting none (1.04 against 0.54 J/m²). The dipole is unchecked. Where two metals' barriers were calculated to differ by 0.65 eV or more, the measured difference was typically a third of that, so a ranking of metals is the calculation's, and may not hold in real contacts. The 25 electron barriers that were calculated at 0.6 eV or less, with 1.5 eV or more for holes, were 0.5 eV too low on average. About a fifth of the library was added after this comparison: most of its magnets, ordered alloys and semimetals, every crystal of over 24 atoms, and those with Pr, Nd or a noble gas. Eleven electron barriers with those metals, seven of them Cr's, were then 0.77 eV off, or 0.43 without Cr on BN, which was 2.2 eV too low. Three more were stopped unfinished.", "properties": {"electron barrier": {"bar": "missed, with an error in a change of substrate of 0.63 eV, against a bar of 0.40 and 1.31 for predicting no change", "least_change_taken_as_resolved": "0.65 eV"}, "hole barrier": {"bar": "missed, with an error in a change of substrate of 0.80 eV, against a bar of 0.40 and 1.71 for predicting no change", "least_change_taken_as_resolved": "0.8 eV"}}, "failed": {"a barrier's change between two metals on one substrate": "an error of 0.44 eV, against a bar of 0.40 and 0.38 for predicting no change", "work of separation": "an error in a change of 1.04 J/m², against a bar of 0.45 and 0.54 for predicting no change"}}, "known_limit": "Against measurements of liquid metals on crystals with a gap, this method's works of separation did worse than predicting no change. They are those of ideal, clean faces, and can be many times the measured ones, above all on diamond, SiC and nitrides.", "warnings": ["AlGaAs₂ is a small ordered cell, which stands for a crystal whose mixed atoms are usually disordered. Its gap and band edges may differ from a random one's by a few tenths of an eV.", "Nothing tests how far the two crystals would react in time, or whether this interface could be grown. Other faces, endings or oxygen contents can give very different values."], "caution": "Some of these results are doubtful; see the notes after them.", "substrate": {"formula": "AlGaAs2", "space_group": "P-4m2", "lattice_lengths_A": [3.996, 3.996, 5.672], "face": "(112)", "cells_in_the_ending": 1, "outer_planes_before_relaxing": "AlGaAs₂, AlGaAs₂ at 2.0 Å", "on_the_relaxed_bare_face": "each element's outermost atom lies at a depth of 0.0 Å for As, 0.7 Å for Ga and 0.7 Å for Al", "hse06_gap_eV": 1.75, "r2scan_rvv10_gap_without_spin_orbit_coupling_eV": 1.46, "spin_orbit_coupling_included": true, "bare_ionisation_energy_eV": 5.47, "bare_electron_affinity_eV": 3.72}, "film": {"formula": "Mo2GaC", "space_group": "P6_3/mmc", "lattice_lengths_A": [3.046, 3.046, 13.104], "face": "(0001)", "cells_in_the_ending": 1, "outer_planes_before_relaxing": "Mo, C at 1.2 Å, Mo at 2.3 Å", "on_the_relaxed_bare_face": "each element's outermost atom lies at a depth of 0.0 Å for Mo, 1.1 Å for C and 4.3 Å for Ga", "note": "The lattice lengths are the unstrained crystal's, and the bare levels the strained film's.", "bare_work_function_eV": 4.71}, "fit": "11 cells of Mo₂GaC(0001) on 2 of AlGaAs₂(112), with [5-4-10] along [11-1], in 90.5 Å² and 176 atoms; the film is strained by +4.4% and −2.0% in the plane and −1.5% along its normal", "values": {"electron_barrier_eV": 0.51, "hole_barrier_eV": 1.24, "work_of_separation_J_per_m2": 2.99, "shortest_distance_across_A": 2.48, "interface_dipole_eV": 0.49}, "standard_errors": {}, "definitions": {"electron_barrier_eV": "The substrate's conduction edge less the Fermi level.", "hole_barrier_eV": "The Fermi level less the substrate's valence edge.", "work_of_separation_J_per_m2": "The energy to part the interface into two relaxed slabs, with the film still strained.", "shortest_distance_across_A": "The shortest distance between an atom of the substrate and one of the film.", "interface_dipole_eV": "How far joining raises the film's levels against the substrate's, from where a common vacuum level puts them."}, "search": ["the learned potential PET-MAD, with D3's dispersion, relaxed 64 placings of 2 pairs of endings, and has a work of separation of 3.29 J/m² for this one", "AlGaAs₂ ends, before relaxing and in one cell of its face, in AlGaAs₂, AlGaAs₂ at 2.0 Å", "Mo₂GaC ends, before relaxing and in one cell of its face, in Mo, C at 1.2 Å, Mo at 2.3 Å", "AlGaAs₂'s indices are on its ordered cell's axes, and its (112) is the (110) face of its parent zincblende"], "other_endings": [], "bonding": "shortest distance across 2.48 Å (Mo–Ga, the film's atom first); contacts within 1.17 times their covalent radii and 0.7 Å of both atoms' shortest: Mo–Ga 6.6 per nm² at 2.48–3.07 Å, Mo–As 13.3 per nm² at 2.49–2.75 Å, Mo–Al 6.6 per nm² at 2.56–3.04 Å", "structure": {"cell_A": [[0.0, 8.007, 0.0], [-11.302, 0.0, 0.0], [0.0, 0.0, 48.0]], "symbols": "As Ga Al As As Ga Al As As Ga Al As As Ga Al As As Ga Al As As Ga Al As As Ga Al As As Ga Al As As Ga Al As As Ga Al As As Ga Al As As Ga Al As As Ga Al As As Ga Al As As Ga Al As As Ga Al As As Ga Al As As Ga Al As As Ga Al As As Ga Al As As Ga Al As As Ga Al As Ga Mo C Mo Ga Mo C Mo Ga Mo C Mo Ga Mo C Mo Ga Mo C Mo Ga Mo C Mo Ga Mo C Mo Ga Mo C Mo Ga Mo C Mo Ga Mo C Mo Ga Mo C Mo Ga Mo C Mo Ga Mo C Mo Ga Mo C Mo Ga Mo C Mo Ga Mo C Mo Ga Mo C Mo Ga Mo C Mo Ga Mo C Mo Ga Mo C Mo Ga Mo C Mo Ga Mo C Mo", "substrate_atoms": 88, "positions_from_the_learned_potential_A": [[-1.61, 1.96, 7.37], [-6.07, 3.95, 8.06], [-6.07, 7.97, 8.05], [-1.58, 5.96, 7.38], [-4.23, 7.96, 9.62], [-2.81, 1.95, 9.53], [-2.81, 5.96, 9.51], [-4.23, 3.96, 9.63], [-1.45, 5.95, 11.58], [-5.67, 7.95, 11.63], [-5.66, 3.96, 11.63], [-1.43, 1.96, 11.6], [-4.24, 3.95, 13.61], [-2.83, 5.95, 13.61], [-2.83, 1.95, 13.61], [-4.24, 7.96, 13.61], [-1.41, 1.96, 15.61], [-5.65, 3.96, 15.61], [-5.65, 7.96, 15.61], [-1.41, 5.96, 15.61], [-4.24, 7.97, 17.61], [-2.83, 1.96, 17.61], [-2.83, 5.97, 17.61], [-4.24, 3.97, 17.61], [-1.41, 5.97, 19.61], [-5.65, 7.98, 19.61], [-5.65, 3.97, 19.61], [-1.41, 1.97, 19.62], [-4.24, 3.98, 21.61], [-2.83, 5.98, 21.61], [-2.83, 1.98, 21.61], [-4.24, 7.99, 21.62], [-1.35, 1.98, 23.61], [-5.73, 3.94, 23.52], [-5.67, 0.03, 23.57], [-1.41, 5.95, 23.67], [-4.16, 0.15, 25.47], [-2.74, 2.19, 25.58], [-3.0, 6.01, 25.52], [-4.37, 4.0, 25.5], [-2.71, 5.92, 27.94], [-4.82, 0.29, 27.75], [-5.09, 3.75, 27.79], [-1.7, 2.71, 27.87], [-7.26, 1.96, 7.37], [-0.42, 3.95, 8.06], [-0.42, 7.97, 8.05], [-7.23, 5.96, 7.38], [-9.88, 7.96, 9.62], [-8.46, 1.95, 9.53], [-8.46, 5.96, 9.51], [-9.88, 3.96, 9.63], [-7.1, 5.95, 11.58], [-0.02, 7.95, 11.63], [-0.01, 3.96, 11.63], [-7.08, 1.96, 11.6], [-9.89, 3.95, 13.61], [-8.48, 5.95, 13.61], [-8.48, 1.95, 13.61], [-9.89, 7.96, 13.61], [-7.06, 1.96, 15.61], [-11.3, 3.96, 15.61], [0.0, 7.96, 15.61], [-7.06, 5.96, 15.61], [-9.89, 7.97, 17.61], [-8.48, 1.96, 17.61], [-8.48, 5.97, 17.61], [-9.89, 3.97, 17.61], [-7.06, 5.97, 19.61], [0.0, 7.98, 19.61], [-11.3, 3.97, 19.61], [-7.06, 1.97, 19.62], [-9.89, 3.98, 21.61], [-8.48, 5.98, 21.61], [-8.48, 1.98, 21.61], [-9.89, 7.99, 21.62], [-7.13, 1.96, 23.63], [-11.27, 3.97, 23.61], [-0.0, 7.95, 23.61], [-7.02, 6.0, 23.61], [-9.87, 7.84, 25.6], [-8.49, 1.87, 25.68], [-8.39, 5.88, 25.58], [-9.85, 3.93, 25.61], [-7.52, 5.82, 27.88], [-10.72, 7.31, 27.8], [-10.8, 4.56, 27.75], [-7.2, 1.57, 27.83], [-3.82, 0.67, 40.63], [-5.19, 1.88, 38.55], [-3.47, 2.35, 37.41], [-3.81, 0.63, 36.25], [-5.18, 1.82, 34.18], [-3.84, 0.64, 32.07], [-3.49, 2.32, 30.84], [-5.31, 1.92, 29.75], [-5.88, 6.49, 40.63], [-7.25, 7.7, 38.55], [-5.53, 0.16, 37.41], [-5.86, 6.46, 36.25], [-7.23, 7.64, 34.18], [-5.85, 6.48, 32.12], [-5.57, 0.16, 30.89], [-7.23, 7.71, 29.65], [-4.85, 3.58, 40.63], [-6.22, 4.79, 38.55], [-4.5, 5.26, 37.41], [-4.84, 3.54, 36.25], [-6.2, 4.73, 34.18], [-4.78, 3.52, 32.07], [-4.5, 5.25, 30.94], [-6.26, 4.83, 29.87], [-8.96, 7.22, 40.63], [-10.33, 0.42, 38.55], [-8.61, 0.89, 37.41], [-8.95, 7.18, 36.25], [-10.31, 0.36, 34.18], [-8.89, 7.18, 32.11], [-8.56, 0.89, 30.96], [-10.32, 0.41, 29.97], [-7.93, 4.31, 40.63], [-9.3, 5.52, 38.55], [-7.58, 5.99, 37.41], [-7.92, 4.27, 36.25], [-9.29, 5.46, 34.18], [-7.94, 4.3, 32.14], [-7.58, 6.02, 30.98], [-9.26, 5.53, 29.78], [-6.9, 1.4, 40.63], [-8.28, 2.6, 38.55], [-6.56, 3.07, 37.41], [-6.89, 1.36, 36.25], [-8.26, 2.55, 34.18], [-6.86, 1.36, 32.13], [-6.57, 3.11, 30.99], [-8.24, 2.58, 29.87], [-0.74, 7.95, 40.63], [-2.11, 1.15, 38.55], [-0.39, 1.62, 37.41], [-0.73, 7.91, 36.25], [-2.09, 1.09, 34.18], [-0.76, 7.86, 32.12], [-0.41, 1.59, 31.03], [-2.07, 1.19, 29.83], [-11.01, 5.04, 40.63], [-1.08, 6.24, 38.55], [-10.67, 6.71, 37.41], [-11.0, 5.0, 36.25], [-1.07, 6.19, 34.18], [-11.0, 4.99, 32.13], [-10.63, 6.69, 31.0], [-1.02, 6.22, 29.77], [-9.98, 2.13, 40.63], [-0.06, 3.33, 38.55], [-9.64, 3.8, 37.41], [-9.97, 2.09, 36.25], [-0.04, 3.27, 34.18], [-9.97, 2.13, 32.16], [-9.64, 3.82, 30.95], [-0.08, 3.29, 29.88], [-2.79, 5.77, 40.63], [-4.17, 6.97, 38.55], [-2.45, 7.44, 37.41], [-2.78, 5.73, 36.25], [-4.15, 6.91, 34.18], [-2.76, 5.7, 32.09], [-2.44, 7.43, 30.91], [-4.14, 6.96, 29.81], [-1.77, 2.85, 40.63], [-3.14, 4.06, 38.55], [-1.42, 4.53, 37.41], [-1.75, 2.82, 36.25], [-3.12, 4.0, 34.18], [-1.79, 2.82, 32.12], [-1.41, 4.53, 30.92], [-3.11, 4.07, 29.69]], "relaxed_positions_A": [[-1.61, 1.96, 7.37], [-6.07, 3.95, 8.06], [-6.07, 7.97, 8.05], [-1.58, 5.96, 7.38], [-4.23, 7.96, 9.62], [-2.81, 1.95, 9.53], [-2.81, 5.96, 9.51], [-4.23, 3.96, 9.63], [-1.45, 5.95, 11.58], [-5.67, 7.95, 11.63], [-5.66, 3.96, 11.63], [-1.43, 1.96, 11.6], [-4.24, 3.95, 13.61], [-2.83, 5.95, 13.61], [-2.83, 1.95, 13.61], [-4.24, 7.96, 13.61], [-1.41, 1.96, 15.61], [-5.65, 3.96, 15.61], [-5.65, 7.96, 15.61], [-1.41, 5.96, 15.61], [-4.24, 7.97, 17.61], [-2.83, 1.96, 17.61], [-2.83, 5.97, 17.61], [-4.24, 3.97, 17.61], [-1.41, 5.97, 19.61], [-5.65, 7.98, 19.61], [-5.65, 3.97, 19.61], [-1.41, 1.97, 19.62], [-4.24, 3.98, 21.61], [-2.83, 5.98, 21.61], [-2.83, 1.98, 21.61], [-4.24, 7.99, 21.62], [-1.35, 1.98, 23.6], [-5.74, 3.94, 23.53], [-5.66, 0.03, 23.6], [-1.42, 5.96, 23.66], [-4.16, 0.17, 25.52], [-2.71, 2.19, 25.61], [-3.01, 6.02, 25.54], [-4.38, 4.0, 25.51], [-2.7, 5.9, 27.96], [-4.93, 0.2, 27.79], [-5.04, 3.72, 27.84], [-1.72, 2.63, 27.91], [-7.26, 1.96, 7.37], [-0.42, 3.95, 8.06], [-0.42, 7.97, 8.05], [-7.23, 5.96, 7.38], [-9.88, 7.96, 9.62], [-8.46, 1.95, 9.53], [-8.46, 5.96, 9.51], [-9.88, 3.96, 9.63], [-7.1, 5.95, 11.58], [-0.02, 7.95, 11.63], [-0.01, 3.96, 11.63], [-7.08, 1.96, 11.6], [-9.89, 3.95, 13.61], [-8.48, 5.95, 13.61], [-8.48, 1.95, 13.61], [-9.89, 7.96, 13.61], [-7.06, 1.96, 15.61], [-11.3, 3.96, 15.61], [0.0, 7.96, 15.61], [-7.06, 5.96, 15.61], [-9.89, 7.97, 17.61], [-8.48, 1.96, 17.61], [-8.48, 5.97, 17.61], [-9.89, 3.97, 17.61], [-7.06, 5.97, 19.61], [0.0, 7.98, 19.61], [-11.3, 3.97, 19.61], [-7.06, 1.97, 19.62], [-9.89, 3.98, 21.61], [-8.48, 5.98, 21.61], [-8.48, 1.98, 21.61], [-9.89, 7.99, 21.62], [-7.14, 1.95, 23.64], [-11.27, 3.98, 23.62], [0.01, 7.94, 23.64], [-7.02, 6.0, 23.6], [-9.88, 7.85, 25.64], [-8.5, 1.88, 25.71], [-8.38, 5.9, 25.62], [-9.85, 3.95, 25.6], [-7.49, 5.84, 27.92], [-10.78, 7.34, 27.85], [-10.79, 4.59, 27.77], [-7.25, 1.59, 27.86], [-3.81, 0.66, 40.67], [-5.19, 1.87, 38.6], [-3.47, 2.34, 37.46], [-3.8, 0.63, 36.29], [-5.17, 1.81, 34.23], [-3.86, 0.66, 32.12], [-3.49, 2.33, 30.92], [-5.3, 1.92, 29.78], [-5.87, 6.49, 40.67], [-7.24, 7.69, 38.6], [-5.52, 0.16, 37.46], [-5.86, 6.45, 36.29], [-7.22, 7.63, 34.23], [-5.85, 6.48, 32.15], [-5.55, 0.15, 30.93], [-7.22, 7.73, 29.71], [-4.84, 3.57, 40.67], [-6.21, 4.78, 38.6], [-4.5, 5.25, 37.46], [-4.83, 3.54, 36.29], [-6.2, 4.72, 34.23], [-4.78, 3.52, 32.13], [-4.51, 5.26, 31.01], [-6.26, 4.8, 29.91], [-8.95, 7.21, 40.67], [-10.32, 0.41, 38.6], [-8.61, 0.88, 37.46], [-8.94, 7.18, 36.29], [-10.31, 0.36, 34.23], [-8.87, 7.16, 32.19], [-8.55, 0.85, 31.03], [-10.31, 0.39, 30.05], [-7.92, 4.3, 40.67], [-9.3, 5.51, 38.6], [-7.58, 5.98, 37.46], [-7.91, 4.26, 36.29], [-9.28, 5.45, 34.23], [-7.96, 4.3, 32.16], [-7.59, 6.01, 31.01], [-9.28, 5.51, 29.79], [-6.9, 1.39, 40.67], [-8.27, 2.6, 38.6], [-6.55, 3.07, 37.46], [-6.88, 1.35, 36.29], [-8.25, 2.54, 34.23], [-6.85, 1.35, 32.2], [-6.57, 3.08, 31.05], [-8.23, 2.53, 29.96], [-0.73, 7.94, 40.67], [-2.1, 1.14, 38.6], [-0.39, 1.61, 37.46], [-0.72, 7.9, 36.29], [-2.09, 1.08, 34.23], [-0.77, 7.87, 32.18], [-0.41, 1.6, 31.08], [-2.05, 1.21, 29.93], [-11.01, 5.03, 40.67], [-1.08, 6.24, 38.6], [-10.66, 6.71, 37.46], [-10.99, 4.99, 36.29], [-1.06, 6.18, 34.23], [-11.0, 5.02, 32.18], [-10.61, 6.68, 31.05], [-1.04, 6.21, 29.8], [-9.98, 2.12, 40.67], [-0.05, 3.33, 38.6], [-9.63, 3.79, 37.46], [-9.97, 2.08, 36.29], [-0.03, 3.27, 34.23], [-9.99, 2.13, 32.18], [-9.64, 3.81, 30.96], [-0.09, 3.32, 29.9], [-2.79, 5.76, 40.67], [-4.16, 6.96, 38.6], [-2.44, 7.43, 37.46], [-2.77, 5.72, 36.29], [-4.14, 6.91, 34.23], [-2.75, 5.69, 32.14], [-2.44, 7.45, 30.97], [-4.1, 6.92, 29.85], [-1.76, 2.85, 40.67], [-3.13, 4.05, 38.6], [-1.41, 4.52, 37.46], [-1.75, 2.81, 36.29], [-3.12, 3.99, 34.23], [-1.8, 2.85, 32.17], [-1.4, 4.53, 30.98], [-3.11, 4.04, 29.72]], "largest_force_eV_per_A": 0.01}, "notes_on_the_results": {"warnings": ["The joined cell has rearranged, moving an atom of As in AlGaAs₂ by 1.3 Å, and another search could end elsewhere.", "The crystals have begun to react or mix, and the values include that. These atoms have lost at least half of their shortest bonds to their own crystal, and are bonded to the other: 2 As of AlGaAs₂ (from Al to Mo) and 1 Ga of AlGaAs₂ (from As to Mo)."]}, "run_times": ["structure search with the learned potential PET-MAD and D3 (176 atoms): 455 s on 16 vCPUs (AMD EPYC).", "r²SCAN+rVV10 potentials and edges of a bulk crystal in our DFT code (4 atoms): 7 s on 16 vCPUs (Intel Xeon).", "HSE06 band edges of a bulk crystal in our DFT code (4 atoms): 9 s on 16 vCPUs (AMD EPYC).", "r²SCAN+rVV10 relaxation of a slab in our DFT code, 3 runs (88 to 176 atoms): 99 to 1,035 s each on 16 vCPUs (AMD EPYC, Intel Xeon).", "r²SCAN+rVV10 single point of a slab in our DFT code (176 atoms): 332 s on 60 vCPUs (Intel Xeon).", "r²SCAN+rVV10 single point of a slab in our DFT code, 2 runs (88 atoms): 109 to 124 s each on 16 vCPUs (AMD EPYC, Intel Xeon)."]}